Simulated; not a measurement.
{"formula": "CePo2", "space_group": "P4/nmm", "property": "altermagnetism and spin splitting", "method": {"name": "r²SCAN+rVV10", "program": "dft", "known_error": "Its classing of a given order agreed with a second analysis for all 137 antiferromagnets in our tests, so it is as sure as the calculated order and structure."}, "notes": ["The values leave out spin–orbit coupling.", "The remaining notes are on the crystal's structure and ground state.", "One compound that might be among its lowest competing phases, Ce₁₀Po₁₉ (structure by analogy, space group P4_2/n, with 58 atoms in its primitive cell), went uncalculated, so the energy above the hull may be too low.", "Nearly all the compounds of Po from which the hull is built are copies of like elements' compounds, so a missing competing phase is likelier than usual.", "r²SCAN leaves the 4f electron of trivalent Ce at the Fermi level, which can make an insulator a metal. A partly filled 4f shell has several states in r²SCAN, and a calculation can end in one that is up to 0.1 eV per atom above the lowest.", "r²SCAN+rVV10 can give a metal moments that are too large, or that the real one lacks, and can choose the wrong order."], "caution": "The crystal's structure or ground state is in some doubt; see the notes after the results.", "values": {"is_altermagnet": false, "largest_spin_moment_within_a_sphere_μB": 1.06}, "structure": {"origin_choice": 2, "cell": {"a": 4.654, "c": 9.399}, "sites": [["Ce", "2c", 0.25, 0.25, 0.2741], ["Po", "2a", 0.75, 0.25, 0], ["Po", "2c", 0.25, 0.25, 0.6328]], "relaxed_in": "r²SCAN+rVV10", "starting_structure": "a guess, made by putting other elements into another crystal's structure, with its cell estimated from like compounds, by learned potentials and a fit to DFT's volumes"}, "ground_state": {"method": "r²SCAN+rVV10", "program": "dft", "energy_above_hull_meV_per_atom": 0, "magnetic_order": "antiferromagnetic", "kind_of_order_is_decided_in_this_method": false}, "notes_on_the_results": {"notes": ["In the calculated order, spins are parallel out to 4.65 Å, and opposed in all of the Ce–Ce pairs at 5.37 Å and in all at 6.11 Å. The real crystal's pattern can be another.", "It isn't an altermagnet, since an inversion takes one spin's atoms to the other's, which makes the two spins' bands the same at every k-point. None of the orders that were searched is one.", "The remaining notes are on the crystal's structure and ground state.", "One structure of this formula that might lie lower, CePo₂ (structure by analogy, space group P4bm, with 24 atoms in its primitive cell), went uncalculated, so the energy above the hull may be too low.", "The magnetic order is undecided, since the lowest states are too close to rank with confidence.", "Spin–orbit coupling takes the ground state's density of states at the Fermi level from 0.24 to 0.30 per eV per atom."]}}